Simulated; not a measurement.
{"title": "C dissolved in fcc Co, between its sites and at its vacancies", "series": ["C in elemental metals, at vacancies", "C in elemental metals, between the sites", "Light impurities in fcc Co, at vacancies", "Light impurities in fcc Co, between the sites"], "method": "Plane-wave PAW DFT in VASP 6.6.1, in a neutral periodic cell of the ideal crystal, of fixed size, with no spin–orbit coupling. The crystal is treated as wholly ferromagnetic, even above its Curie point, and RPBE leads since r²SCAN overstates such metals' magnetism. No other magnetic order was tried. The learned potentials PET-OMat-S 1.0 and PET-MAD-S 1.6 proposed structures and shaped the optimiser's steps, and give none of the values. RPBE relaxed them with quicker settings: a coarse 2×2×2 k-mesh, a smearing of 0.2 eV, a cutoff of 400 eV, and softer PAW datasets, some with fewer semicore shells. Those also gave the guest's force constants, by central differences with the host held still. Its final energies are single points at 500 eV, with the recommended or harder datasets, on a 6×6×6 mesh in the coarse mesh's density (Harris's energy), extrapolated from a smearing of 0.1 eV to none. For those each structure was given any symmetry that it had within 0.1 Å, and stretched to those datasets' lattice, which was relaxed at 800 eV. r²SCAN and PBEsol gave single points at those structures on the coarse mesh, stretched to each one's own lattice, and take RPBE's correction for the mesh and its force constants. Each relaxed its own gases and elements.", "search": "Each potential relaxed the guest from starts all over the crystal and within 2.8 Å of each vacancy, and shook the lowest forms. RPBE screened the unlike low ones by single points, and relaxed the likeliest. A lower form can be missed, and the guest meets no other defect or guest. Twenty random cases were searched again, harder and from another seed but with the same potentials. They gave no lower interstitial, and one trap that was 0.04 eV lower. ", "definitions": "A solution energy is that of putting one guest atom in the crystal, in the lowest form found, and is positive where that costs energy. It's static unless it has the zero-point energies, of the guest and the gas alone. At a vacancy the guest may take the empty site or lie beside it, and the removed atom joins the host. A binding energy is that gained when an interstitial guest meets a vacancy that is already there. A solubility is the guests per host atom in equilibrium with 1 bar of each named gas, for an ideal gas and guests that don't meet. Above about −2 it only says how far the guest's activity must fall for the solution to be dilute, and any compound that the guest forms with the host would cap it. Values at a temperature count the guest's own harmonic vibrations and its equivalent places, but not the host's vibrations, expansion, melting or changes of phase, which can be worth a decade or two. A relaxation volume is the defect's swelling of the crystal at a fixed shape: the rise in the cell's pressure times its volume, over the bulk modulus for an even scaling of the perfect crystal. A free crystal's can differ much where the crystal is anisotropic or its atoms shift under pressure, and a small one even in sign. The strain energy is roughly what the even swelling would release, and hasn't been taken off.", "known_errors": "The main method was set against measurements of B, C, N or O in metals, few of which are the metals of chips: 4 heats of solution were off by 35% on average (0.32 eV, at worst 0.76, and 1 too high), and their changes between hosts by 29%, with the right sign in 3 of the 3 large ones; 3 heats of solution under −2 eV were off by 3% on average (0.18 eV, at worst 0.25, and 2 too high), and their changes between hosts by 15%, with the right sign in 2 of the 2 large ones; 3 solubilities were off by 1.6 decades on average (at worst 1.6, and 1 too high). That missed our marks for the heats of solution. Any other quantity here is unchecked. In tests, a still finer mesh moved solution and binding energies by up to 0.07 eV (6%) in eight cases, harder datasets at 600 eV by up to 0.04 eV (1%) in six, and a self-consistent density moved five solution energies by up to 0.03 eV (1%). Seventeen metals' vacancies were within 3% of a second program's. The fine mesh's own correction can be 0.6 eV (20 to 60%), so the other methods, which borrow it, aren't wholly independent. The cell's size wasn't tested. Relaxation volumes come from the coarse mesh, and were up to 12% off for five interstitials, and probably about 20% for copper's vacancy, though one doubtful test gave 50%.", "host": {"name": "fcc Co", "structure": "face-centred cubic", "space_group": "Fm-3m (225)", "RPBE lattice constants, Å": [3.554, 3.554, 3.554], "RPBE bulk modulus, under a uniform stretch with no relaxation, GPa": 189, "supercell": "108 sites, about 10 Å or more from their images", "moment, μB per atom": {"RPBE": 1.71, "r²SCAN": 1.88, "PBEsol": 1.6}}, "forms": {"as an interstitial": {"solution energy, eV": {"from diamond": {"static": {"RPBE": 0.52, "r²SCAN": 1.58, "PBEsol": 0.24}}, "from CH₄, leaving H₂": {"static": {"RPBE": 1.96, "r²SCAN": 2.92, "PBEsol": 1.53}, "with zero-point energies": {"RPBE": 1.43, "r²SCAN": 2.37, "PBEsol": 0.99}}}, "agreement": "RPBE, r²SCAN and PBEsol put the static solution energy from diamond from 0.24 to 1.58 eV, a spread of 258% of RPBE's value.", "log₁₀ of the solubility in this form": {"under CH₄ and H₂": {"100 °C": {"RPBE": -16.2, "r²SCAN": -28.9, "PBEsol": -10.4}, "400 °C": {"RPBE": -6.7, "r²SCAN": -13.7, "PBEsol": -3.4}, "800 °C": {"RPBE": -2.0, "r²SCAN": -6.4, "PBEsol": 0.0}}}, "RPBE's lowest form": {"form": "The guest lies 1.78 Å from the nearest site, which is one of Co.", "guest's nearest atoms' distances, Å": {"Co": [1.88, 1.88, 1.88, 1.88, 1.88, 1.88]}, "guest's Bader charge, e": -0.93, "guest's Bader volume, Å³": 7.4, "guest's moment, μB": -0.11, "change in the cell's moment, μB": -3.2, "quanta of the guest's vibrations, meV": [74, 74, 74], "relaxation volume, Å³": 4.9, "strain energy of the fixed cell, eV": 0.01, "atoms around the guest (x y z from it, Å)": "Co 0.00 0.00 -1.88; Co 0.00 0.00 1.88; Co -1.88 0.00 0.00; Co 1.88 0.00 0.00; Co 0.00 -1.88 0.00; Co 0.00 1.88 0.00; Co -1.80 -1.80 -1.80; Co -1.80 1.80 -1.80; Co 1.80 -1.80 -1.80; Co 1.80 1.80 -1.80; Co -1.80 -1.80 1.80; Co -1.80 1.80 1.80; Co 1.80 -1.80 1.80; Co 1.80 1.80 1.80"}}, "at a vacancy": {"lone vacancy's formation energy, eV": {"RPBE": 1.7, "r²SCAN": 1.73, "PBEsol": 2.01}, "solution energy, with the making of the vacancy, eV": {"from diamond": {"static": {"RPBE": 2.08, "r²SCAN": 2.96, "PBEsol": 2.09}}, "from CH₄, leaving H₂": {"static": {"RPBE": 3.53, "r²SCAN": 4.31, "PBEsol": 3.38}, "with zero-point energies": {"RPBE": 2.99, "r²SCAN": 3.74, "PBEsol": 2.83}}}, "binding energy, eV": {"static": {"RPBE": 0.13, "r²SCAN": 0.35, "PBEsol": 0.17}, "with zero-point energies": {"RPBE": 0.14, "r²SCAN": 0.36, "PBEsol": 0.18}}, "agreement": "RPBE, r²SCAN and PBEsol put the static binding energy from 0.13 to 0.35 eV, a spread of 169% of RPBE's value.", "log₁₀ of the vacancies per host atom that would trap half of the guests": {"100 °C": {"RPBE": -2.8, "r²SCAN": -5.6, "PBEsol": -3.2}, "400 °C": {"RPBE": -1.9, "r²SCAN": -3.5, "PBEsol": -2.2}, "800 °C": {"RPBE": -1.6, "r²SCAN": -2.6, "PBEsol": -1.7}}, "log₁₀ of the solubility in this form, with vacancies in equilibrium": {"under CH₄ and H₂": {"100 °C": {"RPBE": -36.5, "r²SCAN": -46.7, "PBEsol": -34.3}, "400 °C": {"RPBE": -17.5, "r²SCAN": -23.2, "PBEsol": -16.3}, "800 °C": {"RPBE": -8.5, "r²SCAN": -12.0, "PBEsol": -7.7}}}, "in RPBE": {"form": "The guest lies 1.67 Å from the nearest site, which is one of Co. Site with no atom of its own within 0.7 Å: Co (1.7 Å from the guest).", "guest's nearest atoms' distances, Å": {"Co": [1.85, 1.85, 1.85, 1.85, 1.93]}, "guest's Bader charge, e": -0.81, "guest's Bader volume, Å³": 9.0, "guest's moment, μB": -0.12, "change in the cell's moment, μB": -4.3, "quanta of the guest's vibrations, meV": [47, 79, 79], "relaxation volume, Å³": 0.4, "strain energy of the fixed cell, eV": 0.0, "atoms around the guest (x y z from it, Å)": "Co -1.85 -0.09 0.00; Co 1.85 -0.09 0.00; Co 0.00 -0.09 -1.85; Co 0.00 -0.09 1.85; Co 0.00 -1.93 0.00; Co -1.79 1.69 -1.79; Co 1.79 1.69 -1.79; Co -1.79 1.69 1.79; Co 1.79 1.69 1.79; Co -1.80 -1.90 -1.80; Co 1.80 -1.90 -1.80; Co -1.80 -1.90 1.80; Co 1.80 -1.90 1.80"}}}, "run_times": ["a perfect crystal, relaxed in r²SCAN in VASP, 3 runs (1 to 2 atoms): 68 to 189 s each on 32 vCPUs (AMD EPYC, Intel Xeon).", "a perfect crystal, relaxed in PBEsol in VASP, 3 runs (1 to 2 atoms): 49 to 140 s each on 32 vCPUs (AMD EPYC).", "a perfect crystal, relaxed in RPBE in VASP, 4 runs (1 to 2 atoms): 35 to 172 s each on 32 vCPUs (AMD EPYC, Intel Xeon).", "a reference gas, relaxed in r²SCAN in VASP, with its vibrations, 2 runs (2 to 5 atoms): 197 to 443 s each on 16 vCPUs (AMD EPYC).", "a reference gas, relaxed in PBEsol in VASP, with its vibrations, 2 runs (2 to 5 atoms): 195 to 223 s each on 16 vCPUs (AMD EPYC).", "a reference gas, relaxed in RPBE in VASP, with its vibrations, 2 runs (2 to 5 atoms): 90 to 269 s each on 16 vCPUs (AMD EPYC, Intel Xeon).", "single points in RPBE in VASP, with Bader charges by critic2, and RPBE's levels on the fine mesh, 5 runs (107 to 109 atoms): 2,041 to 5,273 s each on 32 vCPUs (AMD EPYC).", "a r²SCAN single point in VASP, on the coarse mesh, 5 runs (107 to 109 atoms): 3,381 to 7,261 s each on 16 vCPUs (AMD EPYC).", "a PBEsol single point in VASP, on the coarse mesh, 5 runs (107 to 109 atoms): 1,952 to 3,745 s each on 16 vCPUs (AMD EPYC, Intel Xeon).", "a search for forms and paths with the learned potential PET-OMat-S 1.0, which only proposes structures (109 atoms): 307 s on 8 vCPUs (AMD EPYC).", "a search for forms and paths with the learned potential PET-MAD-S 1.6, which only proposes structures (109 atoms): 683 s on 8 vCPUs (AMD EPYC).", "the choice of the next runs, with any further paths from the learned potential PET-OMat-S 1.0, 4 runs: 1 to 3 s each on 4 vCPUs (AMD EPYC).", "a RPBE single point in VASP, to screen a proposed structure, 7 runs (108 to 109 atoms): 1,033 to 3,258 s each on 16 vCPUs (AMD EPYC, Intel Xeon).", "a RPBE relaxation in VASP, with the guest's force constants, 3 runs (108 to 109 atoms): 2,257 to 2,824 s each on 32 vCPUs (AMD EPYC).", "a RPBE search for a saddle in VASP, with the guest's force constants and a descent to its ends, 2 runs (109 atoms): 3,816 to 10,383 s each on 32 vCPUs (AMD EPYC, Intel Xeon).", "a search for single sites' forms with the learned potential PET-MAD-S 1.6, which only proposes structures (107 atoms): 238 s on 4 vCPUs (AMD EPYC).", "a search for single sites' forms with the learned potential PET-OMat-S 1.0, which only proposes structures (107 atoms): 130 s on 4 vCPUs (AMD EPYC).", "a RPBE relaxation in VASP (107 atoms): 1,380 s on 32 vCPUs (AMD EPYC).", "a search for the guest's forms at a vacancy with the learned potential PET-OMat-S 1.0, which only proposes structures (108 atoms): 115 s on 8 vCPUs (Intel Xeon).", "a search for the guest's forms at a vacancy with the learned potential PET-MAD-S 1.6, which only proposes structures (108 atoms): 233 s on 8 vCPUs (AMD EPYC)."]}